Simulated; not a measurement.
{"formula": "CsLuTe3O8", "space_group": "R-3", "property": "Bader charges", "method": {"name": "r²SCAN, with Bader's analysis of the density", "program": "our DFT code", "known_error": "In our tests on over 100 crystals, our DFT code's and VASP's mean charges of an element differed by 0.01 e in the median, and by about 0.3 e at most, in perchlorates, where our DFT code's match a calculation with all the electrons."}, "notes": ["A Bader charge is not an oxidation state: in a salt it's usually smaller, and in an alloy it also counts how the atoms share the space.", "Our own script averages the atoms' charges, and gives any maximum of the density on a bond between two like atoms of a non-metal or metalloid to those atoms.", "The values leave out spin–orbit coupling.", "The remaining notes are on the crystal's structure and ground state.", "The gap in r²SCAN is typically 20 to 30% too narrow, by our tests."], "values": {"mean_charges_e": {"Cs": 0.89, "Lu": 2.3, "Te": 2.35, "O": -1.28}, "mean_basin_volumes_Å3": {"Cs": 35.4, "Lu": 12.1, "Te": 17.0, "O": 15.6}}, "structure": {"cell": {"a": 7.318, "c": 28.879}, "sites": [["Cs", "6c", 0, 0, 0.1422], ["Lu", "3a", 0, 0, 0], ["Lu", "3b", 0, 0, 0.5], ["Te", "18f", 0.0009, 0.493, 0.94], ["O", "6c", 0, 0, 0.2591], ["O", "6c", 0, 0, 0.3815], ["O", "18f", 0.0075, 0.2453, 0.9523], ["O", "18f", 0.0468, 0.5379, 0.1232]], "relaxed_in": "r²SCAN", "starting_structure": "a guess, made by putting other elements into another crystal's structure, and relaxing or resizing it with learned potentials"}, "ground_state": {"method": "r²SCAN", "program": "our DFT code", "energy_above_hull_meV_per_atom": 0, "magnetic_order": "none"}, "run_times": {"this_property": ["Our DFT code, r²SCAN single point with Bader charges (26 atoms, 81 k-points): 16 s on 16 vCPUs (Intel Xeon)."]}}